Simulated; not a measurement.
{"formula": "Sc3TaO7", "space_group": "C222_1", "property": "band gap", "method": {"name": "HSE06, without phonons or spin–orbit coupling, but for the values that name the coupling", "program": "dft"}, "notes": ["HSE06's band edges were sought on its k-mesh, at points where the ground state's bands lie at or near their edges, and where its own levels pointed to a narrower gap. So a place that symmetry doesn't fix is usually taken from those bands, and is only rough.", "The change that spin–orbit coupling makes to the gap is from HSE06 made self-consistent with it.", "Coordinates of k are in the reciprocal axes of the conventional cell."], "caution": "The crystal's structure or ground state is in some doubt; see the notes after the results.", "structure": {"cell": {"a": 7.227, "b": 10.016, "c": 7.079}, "sites": [["Sc", "4a", 0.0466, 0, 0], ["Sc", "8c", 0.2302, 0.2649, 0.2396], ["Ta", "4a", 0.5034, 0, 0], ["O", "4b", 0, 0.1453, 0.25], ["O", "4b", 0, 0.417, 0.25], ["O", "4b", 0, 0.8743, 0.25], ["O", "8c", 0.1805, 0.367, 0.943], ["O", "8c", 0.2148, 0.3749, 0.5269]], "relaxed_in": "r²SCAN", "starting_structure": "a guess, made by putting other elements into another crystal's structure, and relaxing or resizing it with learned potentials"}, "values": {"band_gap_eV": 5.09, "gap_type": "indirect", "valence_top_at": "zone-boundary point k = (0, 1, 0)", "conduction_bottom_at": "Γ", "least_direct_gap_eV": 5.21, "least_direct_gap_at": "near k = (0.08, 0, 0)", "band_gap_with_spin_orbit_eV": 5.07, "least_direct_gap_with_spin_orbit_eV": 5.19}, "ground_state": {"method": "r²SCAN", "program": "dft", "energy_above_hull_meV_per_atom": 95, "band_gap_eV": 3.97, "band_gap_with_spin_orbit_eV": 3.94, "magnetic_order": "none"}, "notes_on_the_results": {"notes": ["The remaining notes are on the crystal's structure and ground state.", "Learned potentials relaxed some other structures of this formula and put them higher, and DFT didn't calculate them, so one may still be lower."], "on_the_method": {"known_error": "In our tests on 35 oxides of early transition metals to which it gave over 4 eV, HSE06's gap was always wider than the measured one, mostly an edge of absorption, by 1.0 eV on average."}}, "run_times": {"this_property": ["HSE06 single point with band energies, 2 runs (22 atoms, 3×3×3 k-mesh): 29 s (bands at 2 k-points) and 32 s (bands at 7 k-points) on 16 vCPUs (AMD EPYC).", "HSE06+SOC single point with band energies (22 atoms, 3×3×3 k-mesh, bands at 2 k-points): 2.8 min on 32 vCPUs (AMD EPYC).", "Together these used 1.8 vCPU-hours."]}}